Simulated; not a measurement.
{"formula": "YPt2Al3", "space_group": "P6/mmm", "property": "plasma frequency and Fermi velocity", "method": {"name": "r²SCAN", "program": "The DFT code and BoltzTraP2 26.3.1", "known_error": "In our tests on 28 metals, its plasma frequencies missed the measured ones by 13% in the median and were mostly too high, most of all in the magnets Fe and FeSn, at 1.7 and 2.6 times the measured."}, "notes": ["BoltzTraP2 interpolated the bands from 968 irreducible k-points. The sums over the Fermi surface are at 300 K, without spin–orbit coupling. The plasma frequency is Drude's, unscreened. All electrons are taken to have one mean free path λ, which isn't calculated. Correlations that make electrons heavier are left out."], "values": {"plasma_frequency_eV": 4.28, "rms_fermi_velocity_1e5_m_per_s": 6.07, "resistivity_times_mean_free_path_1e-16_ohm_m2": 17.8, "lowest_plasma_frequency_eV": 3.64, "highest_plasma_frequency_eV": 5.34, "resistivity_times_mean_free_path_along_best_axis_1e-16_ohm_m2": 13.0, "resistivity_times_mean_free_path_along_worst_axis_1e-16_ohm_m2": 21.9}, "structure": {"cell": {"a": 9.329, "c": 4.201}, "sites": [["Y", "1a", 0, 0, 0], ["Y", "2d", "1/3", "2/3", 0.5], ["Pt", "6l", 0.1853, 0.3706, 0], ["Al", "3f", 0.5, 0, 0], ["Al", "6k", 0.3016, 0, 0.5]], "relaxed_in": "r²SCAN", "starting_structure": "a guess, made by putting other elements into another crystal's structure, and relaxing or resizing it with learned potentials"}, "ground_state": {"method": "r²SCAN", "program": "dft", "energy_above_hull_meV_per_atom": 22, "magnetic_order": "none"}, "notes_on_the_results": {"notes": ["The plasma frequency is 3.64 eV in the ab plane and 5.34 along c, with a root mean square of 4.28. On their own k-mesh, these sums have 0.34 states per eV and atom at the Fermi level.", "The resistivity times λ is 21.9 × 10⁻¹⁶ Ω m² in the ab plane and 13.0 along c, with a harmonic mean of 17.8."]}, "run_times": {"this_property": ["r²SCAN single point with band energies, 10 runs (18 atoms, 250 k-points): from 16 s (bands at 30 k-points) to 66 s (bands at 484 k-points) on 16 vCPUs (Intel Xeon), summing to 5.0 min.", "BoltzTraP2, band interpolation and Boltzmann transport, 5 runs (18 atoms, 9 bands): from 5 s (30 irreducible k-points) to 14 s (968 irreducible k-points) on 4 vCPUs (Intel Xeon), summing to 44 s.", "Together these used 83 vCPU-minutes."]}}